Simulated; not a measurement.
{"formula": "LaAl7", "space_group": "Fm-3m", "property": "plasma frequency and Fermi velocity", "method": {"name": "r²SCAN", "program": "The DFT code and BoltzTraP2 26.3.1", "known_error": "In our tests on 28 metals, its plasma frequencies missed the measured ones by 13% in the median and were mostly too high, most of all in the magnets Fe and FeSn, at 1.7 and 2.6 times the measured."}, "notes": ["BoltzTraP2 interpolated the bands from 752 irreducible k-points. The sums over the Fermi surface are at 300 K, without spin–orbit coupling. The plasma frequency is Drude's, unscreened. All electrons are taken to have one mean free path λ, which isn't calculated. Correlations that make electrons heavier are left out."], "values": {"plasma_frequency_eV": 6.72, "rms_fermi_velocity_1e5_m_per_s": 7.43, "resistivity_times_mean_free_path_1e-16_ohm_m2": 9.45}, "structure": {"cell": {"a": 8.506}, "sites": [["La", "4a", 0, 0, 0], ["Al", "4b", 0.5, 0.5, 0.5], ["Al", "24d", 0, 0.25, 0.25]], "relaxed_in": "r²SCAN", "starting_structure": "a guess, made by putting other elements into a known structure and scaling its cell"}, "ground_state": {"method": "r²SCAN", "program": "dft", "energy_above_hull_meV_per_atom": 275, "magnetic_order": "none"}, "notes_on_the_results": {"notes": ["On their own k-mesh, these sums have 0.60 states per eV and atom at the Fermi level."]}, "run_times": {"this_property": ["r²SCAN single point with band energies, 3 runs (8 atoms, 7×7×7 k-mesh): from 6 s (bands at 29 k-points) to 8 s (bands at 120 k-points) on 4 vCPUs (AMD EPYC), summing to 21 s.", "r²SCAN single point with band energies, 6 runs (8 atoms, 7×7×7 k-mesh): from 5 s (bands at 320 k-points) to 8 s (bands at 752 k-points) on 16 vCPUs, summing to 41 s.", "BoltzTraP2, band interpolation and Boltzmann transport, 5 runs (8 atoms): from 10 s (5 bands, 120 irreducible k-points) to 26 s (7 bands, 752 irreducible k-points) on 4 vCPUs (AMD EPYC), summing to 87 s.", "Together these used 18 vCPU-minutes."]}}